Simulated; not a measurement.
{"subject": "Diffusion of H along the (10-11)[1-210] symmetric tilt boundary of Ru (hcp)", "series": ["Solutes and the host's own atoms diffusing along the (10-11)[1-210] symmetric tilt boundary of Ru (hcp), in which the moving element changes", "Diffusion of H along grain boundaries of Ru (hcp), in which the boundary changes", "Diffusion of H along the (10-11)[1-210] symmetric tilt boundary of metals, in which the host changes"], "method": "Plane-wave PAW r²SCAN, at a cutoff of 510 eV, with no spin–orbit coupling, zero-point energy, tunnelling or entropy. The periodic cell has 140 sites and one defect, 8.3 Å from its images. Its size is fixed, as are the atoms at its second boundary, 14.4 Å away. The perfect crystal's cell has 96 sites, and meshes that are about as dense. A learned potential proposed the defect's forms and the hops between them, some of several atoms at once, within about 4.5 Å of the boundary. An optimiser of ours then relaxed on r²SCAN's forces the forms that might be lowest, and the forms and saddles of the lowest routes, aiming at 0.03 eV/Å, on 6 k-points and with a Gaussian smearing of 0.25 eV. Those runs had no spin. Hops in which atoms pass from site to site in a ring round the cell were left out. Each relaxed hop was traced from end to end, in steps that move no atom by more than about 0.7 Å, so a short one may have no points but its ends and its top. No frequencies were calculated. Each energy is a single point on 29 k-points, with a search for lower electronic states, extrapolated from a smearing of 0.15 eV. There the program solves a few k-points and interpolates to the rest, and the search's trials take a coarser mesh. The other methods are such single points on r²SCAN's deciding structures, on 29 k-points, scaled to their own volume of Ru: PBEsol (480 eV, lengths × 0.9954) and RPBE (480 eV, lengths × 1.0116). Lengths, charges and moments are r²SCAN's. A route is a chain of hops that carries H on without end, at least partly along the named direction, and its migration barrier is its highest point over that defect's lowest form. Each activation energy counts from the lowest state in its own cell, so where the boundary binds the mover it can have a higher one than the crystal and still carry more. An activation energy adds the cost of forming that defect from the lowest state of H in the same cell, with the host's atoms taken from or given to the perfect crystal. H was made to travel only as an interstitial.", "known_errors": "In random cases without a gap, a second search, twice as hard and on another potential, changed the easiest direction's value by 0.03 eV on average (2% of the mean value), and by over 0.1 eV in 4 of 32, and the other direction's by 0.02 eV on average (1% of the mean value), and by over 0.1 eV in 3 of 32. In tests, mostly of metals' grain boundaries, a new search in a cell of about twice the area changed the easiest direction's value by 0.15 eV on average (8% of the mean value), and by over 0.1 eV in 7 of 12, and the other direction's by 0.13 eV on average (6% of the mean value), and by over 0.1 eV in 3 of 11. One ordered boundary or interface at 0 K isn't a real one, which is more disordered and has many routes.", "lab_check": "This sort missed its lab check, of activation energies in metals. Differences between guests in one metal were off by 0.41 eV, or 148% of their measured size. Differences between metals' self-diffusion were off by 0.50 eV, or 54% of their measured size. Most guests' measurements are of the triple product, which includes segregation, and were compared with the route's top over the guest in the perfect crystal. The median of three of our higher-energy boundaries stood for a polycrystal. Each was taken in its easiest direction, though a real polycrystal needs the harder ones too.", "clean_boundary": {"method": "r²SCAN", "crystal": "hcp", "disorientation_deg": 57.59, "energy_J_m2": 0.591, "excess_volume_A": 0.06, "work_of_separation_J_m2": 5.73, "roomiest_hole_radius_A": 1.89, "roomiest_hole_radius_in_the_bulk_A": 1.89, "repeat_in_coincidence_cells": 1, "found_by": "A search of 1,969 trials on interatomic potentials, ranked by the learned PET-MAD, varied the grains' slide, the boundary's number of atoms and its repeat, at the crystal's composition. r²SCAN relaxed the lowest candidates, and this is the lowest of those that ended soundly, or the simplest that ties with it."}, "in_the_perfect_crystal": [{"defect": "H on a site", "searched": {"PET-MAD": {"starts": 5, "forms": 1}, "r²SCAN": {"forms": 1}}, "forms": [{"form": "A", "H": {"neighbours_A": {"Ru": [1.92, 1.93, 1.98, 1.98, 2.4]}, "next_atom_beyond_those_A": 3.05, "Voronoi_volume_A3": 11.5, "from_the_nearest_Ru_site_A": 1.4, "Bader_charge_e": -0.18}, "over_the_lowest_form_eV": {"r²SCAN": 0.0}}], "lowest_form_over_the_lowest_state_of_H_here_eV": {"r²SCAN": 2.39, "PBEsol": 2.6, "RPBE": 2.27}}, {"defect": "H as an interstitial", "searched": {"PET-MAD": {"starts": 23, "forms": 2, "paths": 16}, "r²SCAN": {"forms": 1, "paths": 1}}, "forms": [{"form": "A", "H": {"neighbours_A": {"Ru": [1.93, 1.93, 1.93, 1.93, 1.93, 1.93]}, "next_atom_beyond_those_A": 3.31, "Voronoi_volume_A3": 7.2, "Bader_charge_e": -0.23}, "over_the_lowest_form_eV": {"r²SCAN": 0.0}}], "lowest_form_over_the_lowest_state_of_H_here_eV": {"r²SCAN": 0.0, "PBEsol": 0.0, "RPBE": 0.0}, "main_hops": [{"hop": 1, "between_forms": ["A", "A"], "atoms_that_move_A": [["H", 2.13]], "H_at_the_top": {"neighbours_A": {"Ru": [1.67, 1.67, 1.67]}, "next_atom_beyond_those_A": 2.65, "Voronoi_volume_A3": 8.2, "Bader_charge_e": -0.23}, "top_over_its_two_ends_eV": {"r²SCAN": [0.52, 0.52]}, "top_over_the_lowest_form_eV": {"r²SCAN": 0.52}}], "lowest_route_in_any_direction": {"hops_in_a_repeat": 2, "repeat_A": 4.26, "highest_hop": 1, "migration_barrier_eV": {"r²SCAN": 0.52, "PBEsol": 0.58, "RPBE": 0.49}}}], "at_the_boundary": [{"defect": "H on a site", "searched": {"PET-MAD": {"starts": 22, "forms": 6}, "r²SCAN": {"forms": 1}}, "forms": [{"form": "A", "H": {"height_A": 0.36, "neighbours_A": {"Ru": [1.85, 1.85, 1.85]}, "next_atom_beyond_those_A": 2.55, "Voronoi_volume_A3": 11.6, "from_the_nearest_Ru_site_A": 1.05, "Bader_charge_e": -0.19}, "over_the_lowest_form_eV": {"r²SCAN": 0.0}}], "lowest_form_over_the_lowest_state_of_H_here_eV": {"r²SCAN": 1.56, "PBEsol": 1.74, "RPBE": 1.49}}, {"defect": "H as an interstitial", "searched": {"PET-MAD": {"starts": 62, "forms": 13, "paths": 130}, "r²SCAN": {"forms": 7, "paths": 5, "further_tops_looked_at": 6}}, "forms": [{"form": "A", "H": {"height_A": 1.86, "neighbours_A": {"Ru": [1.92, 1.92, 1.94, 1.94, 1.94, 2.15]}, "next_atom_beyond_those_A": 3.15, "Voronoi_volume_A3": 7.7, "Bader_charge_e": -0.23}, "over_the_lowest_form_eV": {"r²SCAN": 0.0}}, {"form": "B", "H": {"height_A": 3.07, "neighbours_A": {"Ru": [1.93, 1.93, 1.93, 1.95, 1.96, 1.96]}, "next_atom_beyond_those_A": 3.15, "Voronoi_volume_A3": 7.3, "Bader_charge_e": -0.23}, "over_the_lowest_form_eV": {"r²SCAN": 0.05}}, {"form": "C", "H": {"height_A": 0.0, "neighbours_A": {"Ru": [1.9, 1.9, 1.94, 1.94, 1.95, 1.95]}, "next_atom_beyond_those_A": 3.31, "Voronoi_volume_A3": 7.2, "Bader_charge_e": -0.23}, "over_the_lowest_form_eV": {"r²SCAN": 0.08}}, {"form": "D", "H": {"height_A": 1.08, "neighbours_A": {"Ru": [1.88, 1.88, 1.88, 1.93, 1.94, 2.16]}, "next_atom_beyond_those_A": 3.27, "Voronoi_volume_A3": 7.5, "Bader_charge_e": -0.23}, "over_the_lowest_form_eV": {"r²SCAN": 0.1}}, {"form": "E", "H": {"height_A": 1.0, "neighbours_A": {"Ru": [1.8, 1.8, 1.8, 1.8]}, "next_atom_beyond_those_A": 2.41, "Voronoi_volume_A3": 8.5, "Bader_charge_e": -0.28}, "over_the_lowest_form_eV": {"r²SCAN": 0.17}}, {"form": "F", "H": {"height_A": 2.66, "neighbours_A": {"Ru": [1.74, 1.75, 1.75, 1.75]}, "next_atom_beyond_those_A": 2.69, "Voronoi_volume_A3": 8.1, "Bader_charge_e": -0.27}, "over_the_lowest_form_eV": {"r²SCAN": 0.49}}], "lowest_form_over_the_lowest_state_of_H_here_eV": {"r²SCAN": 0.0, "PBEsol": 0.0, "RPBE": 0.0}, "main_hops": [{"hop": 1, "between_forms": ["A", "D"], "atoms_that_move_A": [["H", 1.73]], "H_at_the_top": {"height_A": 1.39, "neighbours_A": {"Ru": [1.73, 1.74, 1.74]}, "next_atom_beyond_those_A": 2.45, "Voronoi_volume_A3": 8.5, "Bader_charge_e": -0.22}, "top_over_its_two_ends_eV": {"r²SCAN": [0.26, 0.16]}, "top_over_the_lowest_form_eV": {"r²SCAN": 0.26}}, {"hop": 2, "between_forms": ["A", "E"], "atoms_that_move_A": [["H", 1.61]], "H_at_the_top": {"height_A": 1.32, "neighbours_A": {"Ru": [1.71, 1.72, 1.74]}, "next_atom_beyond_those_A": 2.37, "Voronoi_volume_A3": 8.5, "Bader_charge_e": -0.24}, "top_over_its_two_ends_eV": {"r²SCAN": [0.38, 0.2]}, "top_over_the_lowest_form_eV": {"r²SCAN": 0.38}}, {"hop": 3, "between_forms": ["A", "B"], "atoms_that_move_A": [["H", 2.25]], "H_at_the_top": {"height_A": 2.58, "neighbours_A": {"Ru": [1.67, 1.68, 1.68]}, "next_atom_beyond_those_A": 2.61, "Voronoi_volume_A3": 8.3, "Bader_charge_e": -0.23}, "top_over_its_two_ends_eV": {"r²SCAN": [0.54, 0.49]}, "top_over_the_lowest_form_eV": {"r²SCAN": 0.54}}, {"hop": 4, "between_forms": ["B", "F"], "atoms_that_move_A": [["H", 1.65]], "H_at_the_top": {"height_A": 2.81, "neighbours_A": {"Ru": [1.68, 1.68, 1.69]}, "next_atom_beyond_those_A": 2.26, "Voronoi_volume_A3": 8.2, "Bader_charge_e": -0.24}, "top_over_its_two_ends_eV": {"r²SCAN": [0.61, 0.17]}, "top_over_the_lowest_form_eV": {"r²SCAN": 0.66}}, {"hop": 5, "between_forms": ["D", "F"], "atoms_that_move_A": [["H", 1.67]], "H_at_the_top": {"height_A": 2.07, "neighbours_A": {"Ru": [1.68, 1.68, 1.69]}, "next_atom_beyond_those_A": 2.27, "Voronoi_volume_A3": 8.1, "Bader_charge_e": -0.24}, "top_over_its_two_ends_eV": {"r²SCAN": [0.58, 0.2]}, "top_over_the_lowest_form_eV": {"r²SCAN": 0.68}}], "lowest_route_along_[1-210]": {"hops_in_a_repeat": 2, "repeat_A": {"[1-210]": 2.7, "[10-1-2]": 0.0}, "highest_hop": 2, "migration_barrier_eV": {"r²SCAN": 0.38, "PBEsol": 0.43, "RPBE": 0.35}}, "lowest_route_along_[10-1-2]": {"hops_in_a_repeat": 4, "repeat_A": {"[1-210]": 1.35, "[10-1-2]": 4.86}, "highest_hop": 5, "migration_barrier_eV": {"r²SCAN": 0.68, "PBEsol": 0.74, "RPBE": 0.64}}}], "result": {"in the perfect crystal": {"carried_in_r²SCAN_by": "H as an interstitial", "activation_energy_eV": {"r²SCAN": 0.52, "PBEsol": 0.58, "RPBE": 0.49}}, "along [1-210]": {"carried_in_r²SCAN_by": "H as an interstitial", "activation_energy_eV": {"r²SCAN": 0.38, "PBEsol": 0.43, "RPBE": 0.35}}, "along [10-1-2]": {"carried_in_r²SCAN_by": "H as an interstitial", "activation_energy_eV": {"r²SCAN": 0.68, "PBEsol": 0.74, "RPBE": 0.64}}, "segregation_energy_eV_negative_if_bound": {"r²SCAN": -0.06, "PBEsol": -0.07, "RPBE": -0.05}, "easiest_top_over_the_lowest_state_in_the_perfect_crystal_eV": {"r²SCAN": 0.32, "PBEsol": 0.36, "RPBE": 0.3}, "easiest_direction_less_the_perfect_crystal_eV": {"r²SCAN": -0.14, "PBEsol": -0.16, "RPBE": -0.14}, "agreement": "The methods agree on the sign. In r²SCAN, PBEsol and RPBE the activation energy is lower along the boundary. They span 0.02 eV, or 12% of the largest.", "with_the_segregation_energy_counted": {"about": "That difference plus the segregation energy is the change in the activation energy of the flux of H, while it's dilute and in equilibrium with the perfect crystal. A strongly bound one soon fills its sites, and then gains less.", "easiest_direction_less_the_perfect_crystal_eV": {"r²SCAN": -0.2, "PBEsol": -0.23, "RPBE": -0.2}, "agreement": "The methods agree on the sign. In r²SCAN, PBEsol and RPBE that flux has a lower activation energy along the boundary. They span 0.03 eV, or 13% of the largest."}, "log10_rates": {"about": "The common logarithm of (kT/h) exp(−E/kT), per second, with that activation energy as E. The prefactor is assumed, and entropies and correlation are left out, so it may be off by a few powers of ten.", "at_100_C": {"easiest direction": {"r²SCAN": 7.8, "PBEsol": 7.1, "RPBE": 8.2, "spread": 1.1}, "perfect crystal": {"r²SCAN": 5.9, "PBEsol": 5.1, "RPBE": 6.3, "spread": 1.2}}, "at_400_C": {"easiest direction": {"r²SCAN": 10.3, "PBEsol": 9.9, "RPBE": 10.5, "spread": 0.6}, "perfect crystal": {"r²SCAN": 9.3, "PBEsol": 8.8, "RPBE": 9.5, "spread": 0.7}}}}, "structures": {"of": "H as an interstitial, at the boundary, relaxed in r²SCAN", "cell_A": [[6.7603, -4.8633, 0.0], [6.7603, 4.8633, 0.0], [0.0, 0.0, 28.8611]], "boundary_at_z_A": 14.43, "symbols": "Ru Ru Ru Ru Ru Ru Ru Ru Ru Ru Ru Ru Ru Ru Ru Ru Ru Ru Ru Ru Ru Ru Ru Ru Ru Ru Ru Ru Ru Ru Ru Ru Ru Ru Ru Ru Ru Ru Ru Ru Ru Ru Ru Ru Ru Ru Ru Ru Ru Ru Ru Ru Ru Ru Ru Ru Ru Ru Ru Ru Ru Ru Ru Ru Ru Ru Ru Ru Ru Ru Ru Ru Ru Ru Ru Ru Ru Ru Ru Ru Ru Ru Ru Ru Ru Ru Ru Ru Ru Ru Ru Ru Ru Ru Ru Ru Ru Ru Ru Ru Ru Ru Ru Ru Ru Ru Ru Ru Ru Ru Ru Ru Ru Ru Ru Ru Ru Ru Ru Ru Ru Ru Ru Ru Ru Ru Ru Ru Ru Ru Ru Ru Ru Ru Ru Ru Ru Ru Ru Ru H", "lowest_form_A": [[2.03, 2.2, 0.0], [0.68, 4.43, 0.0], [0.68, 0.77, 1.88], [0.68, 0.77, 26.98], [4.73, 2.2, 0.0], [3.38, 4.43, 0.0], [3.38, 0.77, 1.88], [3.38, 0.77, 26.98], [7.44, 2.2, 0.0], [6.08, 4.43, 0.0], [6.08, 0.77, 1.88], [6.08, 0.77, 26.98], [10.14, 2.2, 0.0], [8.79, 4.43, 0.0], [8.79, 0.77, 1.88], [8.79, 0.77, 26.98], [12.84, 2.2, 0.0], [11.49, 4.43, 0.0], [11.49, 0.77, 1.88], [11.49, 0.77, 26.98], [0.67, 3.34, 2.28], [2.03, 1.86, 3.97], [-0.68, 4.47, 4.3], [0.67, 2.98, 6.01], [2.02, 0.74, 6.36], [-0.68, 4.11, 8.06], [0.67, 1.87, 8.41], [2.02, 0.38, 10.13], [-0.68, 3.0, 10.45], [0.67, 1.51, 12.15], [0.67, 4.09, 12.54], [-0.68, 2.66, 14.43], [0.67, 0.42, 14.42], [0.67, 4.08, 16.32], [0.67, 1.51, 16.7], [-0.68, 2.99, 18.41], [2.03, 0.38, 18.74], [0.67, 1.87, 20.45], [-0.68, 4.11, 20.8], [2.02, 0.74, 22.5], [0.68, 2.98, 22.85], [-0.68, 4.47, 24.57], [2.03, 1.85, 24.89], [0.67, 3.34, 26.59], [3.38, 3.35, 2.28], [4.73, 1.86, 3.97], [2.03, 4.47, 4.3], [3.38, 2.98, 6.01], [4.73, 0.74, 6.36], [2.03, 4.11, 8.06], [3.38, 1.87, 8.41], [4.73, 0.38, 10.13], [2.02, 3.0, 10.45], [3.38, 1.51, 12.15], [3.37, 4.09, 12.54], [2.03, 2.66, 14.43], [3.38, 0.41, 14.42], [3.38, 4.08, 16.31], [3.38, 1.51, 16.71], [2.02, 3.0, 18.41], [4.73, 0.38, 18.73], [3.38, 1.87, 20.45], [2.03, 4.11, 20.8], [4.73, 0.74, 22.5], [3.38, 2.98, 22.85], [2.03, 4.47, 24.57], [4.73, 1.85, 24.89], [3.38, 3.34, 26.59], [6.08, 3.34, 2.28], [7.44, 1.86, 3.97], [4.73, 4.47, 4.3], [6.08, 2.98, 6.01], [7.43, 0.74, 6.36], [4.73, 4.11, 8.06], [6.08, 1.87, 8.41], [7.43, 0.38, 10.13], [4.73, 3.0, 10.45], [6.08, 1.51, 12.15], [6.08, 4.09, 12.54], [4.72, 2.66, 14.41], [6.08, 0.41, 14.42], [6.05, 4.12, 16.32], [6.06, 1.48, 16.72], [4.72, 3.0, 18.42], [7.43, 0.37, 18.73], [6.08, 1.87, 20.45], [4.73, 4.11, 20.8], [7.43, 0.74, 22.5], [6.08, 2.98, 22.85], [4.73, 4.47, 24.57], [7.44, 1.85, 24.89], [6.08, 3.34, 26.58], [8.79, 3.34, 2.28], [10.14, 1.86, 3.97], [7.44, 4.47, 4.3], [8.79, 2.98, 6.01], [10.14, 0.74, 6.36], [7.43, 4.11, 8.06], [8.78, 1.87, 8.41], [10.14, 0.38, 10.13], [7.43, 3.0, 10.45], [8.79, 1.51, 12.15], [8.79, 4.09, 12.54], [7.43, 2.65, 14.36], [8.79, 0.41, 14.42], [8.81, 4.12, 16.32], [8.81, 1.48, 16.72], [7.43, 3.0, 18.43], [10.14, 0.38, 18.73], [8.78, 1.87, 20.45], [7.43, 4.11, 20.8], [10.14, 0.74, 22.5], [8.79, 2.98, 22.85], [7.44, 4.47, 24.57], [10.14, 1.85, 24.89], [8.79, 3.34, 26.58], [11.49, 3.34, 2.28], [12.84, 1.86, 3.97], [10.14, 4.47, 4.3], [11.49, 2.98, 6.01], [12.84, 0.74, 6.36], [10.14, 4.11, 8.06], [11.49, 1.87, 8.41], [12.84, 0.38, 10.13], [10.14, 3.0, 10.45], [11.49, 1.51, 12.15], [11.49, 4.09, 12.54], [10.14, 2.66, 14.41], [11.49, 0.41, 14.42], [11.48, 4.08, 16.31], [11.49, 1.51, 16.71], [10.14, 3.0, 18.42], [12.84, 0.38, 18.74], [11.49, 1.87, 20.45], [10.14, 4.11, 20.8], [12.84, 0.74, 22.5], [11.49, 2.98, 22.85], [10.14, 4.47, 24.57], [12.84, 1.85, 24.89], [11.49, 3.34, 26.59], [7.43, 2.75, 16.29]], "top_of_the_easiest_route_A": [[2.03, 2.2, 0.0], [0.68, 4.43, 0.0], [0.68, 0.77, 1.88], [0.68, 0.77, 26.98], [4.73, 2.2, 0.0], [3.38, 4.43, 0.0], [3.38, 0.77, 1.88], [3.38, 0.77, 26.98], [7.44, 2.2, 0.0], [6.08, 4.43, 0.0], [6.08, 0.77, 1.88], [6.08, 0.77, 26.98], [10.14, 2.2, 0.0], [8.79, 4.43, 0.0], [8.79, 0.77, 1.88], [8.79, 0.77, 26.98], [12.84, 2.2, 0.0], [11.49, 4.43, 0.0], [11.49, 0.77, 1.88], [11.49, 0.77, 26.98], [0.68, 3.35, 2.28], [2.03, 1.86, 3.97], [-0.67, 4.47, 4.29], [0.68, 2.99, 6.01], [2.03, 0.74, 6.36], [-0.67, 4.11, 8.06], [0.68, 1.87, 8.4], [2.03, 0.39, 10.12], [-0.67, 3.0, 10.45], [0.68, 1.52, 12.14], [0.68, 4.09, 12.54], [-0.67, 2.66, 14.42], [0.68, 0.41, 14.42], [0.67, 4.07, 16.32], [0.67, 1.51, 16.7], [-0.69, 2.99, 18.41], [2.02, 0.37, 18.74], [0.67, 1.86, 20.45], [-0.69, 4.11, 20.8], [2.02, 0.74, 22.5], [0.67, 2.98, 22.85], [-0.68, 4.47, 24.57], [2.02, 1.85, 24.89], [0.67, 3.34, 26.59], [3.38, 3.35, 2.28], [4.73, 1.86, 3.97], [2.03, 4.47, 4.29], [3.38, 2.99, 6.01], [4.74, 0.74, 6.36], [2.03, 4.11, 8.06], [3.38, 1.87, 8.4], [4.74, 0.38, 10.12], [2.04, 3.0, 10.44], [3.39, 1.52, 12.15], [3.39, 4.1, 12.53], [2.03, 2.65, 14.43], [3.38, 0.41, 14.43], [3.37, 4.08, 16.31], [3.37, 1.5, 16.71], [2.02, 2.99, 18.41], [4.71, 0.37, 18.75], [3.37, 1.86, 20.46], [2.02, 4.11, 20.8], [4.72, 0.74, 22.5], [3.37, 2.98, 22.85], [2.02, 4.47, 24.57], [4.73, 1.85, 24.89], [3.38, 3.34, 26.59], [6.08, 3.34, 2.28], [7.44, 1.86, 3.97], [4.74, 4.47, 4.29], [6.09, 2.99, 6.01], [7.44, 0.74, 6.36], [4.74, 4.12, 8.06], [6.09, 1.87, 8.41], [7.44, 0.38, 10.12], [4.74, 3.0, 10.44], [6.09, 1.51, 12.14], [6.08, 4.09, 12.52], [4.72, 2.66, 14.39], [6.08, 0.42, 14.43], [6.06, 4.16, 16.37], [6.05, 1.42, 16.78], [4.72, 2.99, 18.42], [7.43, 0.37, 18.74], [6.07, 1.87, 20.46], [4.72, 4.11, 20.8], [7.43, 0.74, 22.5], [6.08, 2.98, 22.85], [4.73, 4.47, 24.57], [7.43, 1.85, 24.89], [6.08, 3.34, 26.59], [8.79, 3.34, 2.28], [10.14, 1.86, 3.97], [7.44, 4.47, 4.29], [8.79, 2.99, 6.01], [10.14, 0.74, 6.36], [7.44, 4.12, 8.06], [8.79, 1.87, 8.41], [10.15, 0.38, 10.12], [7.44, 3.0, 10.44], [8.8, 1.51, 12.14], [8.81, 4.11, 12.51], [7.5, 2.66, 14.26], [8.8, 0.4, 14.43], [8.79, 4.09, 16.32], [8.78, 1.5, 16.71], [7.43, 2.99, 18.42], [10.12, 0.38, 18.73], [8.78, 1.86, 20.46], [7.43, 4.11, 20.8], [10.13, 0.74, 22.5], [8.78, 2.98, 22.85], [7.43, 4.47, 24.57], [10.14, 1.85, 24.89], [8.78, 3.34, 26.59], [11.49, 3.35, 2.28], [12.85, 1.86, 3.97], [10.14, 4.47, 4.29], [11.5, 2.99, 6.01], [12.85, 0.74, 6.36], [10.15, 4.11, 8.06], [11.5, 1.87, 8.4], [12.85, 0.39, 10.12], [10.14, 3.0, 10.44], [11.5, 1.52, 12.14], [11.5, 4.1, 12.54], [10.15, 2.65, 14.42], [11.49, 0.42, 14.43], [11.48, 4.07, 16.31], [11.47, 1.52, 16.71], [10.13, 2.99, 18.42], [12.83, 0.38, 18.75], [11.48, 1.86, 20.45], [10.13, 4.11, 20.81], [12.84, 0.74, 22.5], [11.49, 2.98, 22.85], [10.14, 4.47, 24.57], [12.84, 1.85, 24.89], [11.49, 3.34, 26.59], [6.66, 2.66, 15.75]]}, "run_times": ["search for forms and paths on the learned potential PET-MAD, 11 runs (96 to 141 atoms): 2 to 225 s each on 8 vCPUs (AMD EPYC, Intel Xeon).", "search for forms and paths on the learned potential PET-MAD (141 atoms): 1,068 s on 16 vCPUs (Intel Xeon).", "r²SCAN relaxations of forms, paths and saddles in the DFT code, 13 runs (140 to 141 atoms): 291 to 1,698 s each on 16 vCPUs (AMD EPYC, Intel Xeon).", "r²SCAN single point, with a search for lower electronic states, in the DFT code, 13 runs (140 to 141 atoms): 49 to 62 s each on one H100.", "PBEsol stresses of the perfect crystal, for its lattice, in the DFT code (2 atoms): 13 s on 16 vCPUs (AMD EPYC).", "PBEsol single point, with a search for lower electronic states, in the DFT code, 7 runs (140 to 141 atoms): 25 to 42 s each on one H100.", "RPBE stresses of the perfect crystal, for its lattice, in the DFT code (2 atoms): 13 s on 16 vCPUs (AMD EPYC).", "RPBE single point, with a search for lower electronic states, in the DFT code, 7 runs (140 to 141 atoms): 26 to 34 s each on one H100.", "r²SCAN relaxations of forms, paths and saddles in the DFT code, 3 runs (96 to 97 atoms): 325 to 997 s each on 8 vCPUs (AMD EPYC, Intel Xeon).", "r²SCAN single point, with a search for lower electronic states, in the DFT code, 4 runs (96 to 97 atoms): 584 to 987 s each on 8 vCPUs (AMD EPYC, Intel Xeon).", "PBEsol single point, with a search for lower electronic states, in the DFT code, 4 runs (96 to 97 atoms): 355 to 1,461 s each on 8 vCPUs (AMD EPYC, Intel Xeon).", "RPBE single point, with a search for lower electronic states, in the DFT code, 4 runs (96 to 97 atoms): 338 to 732 s each on 8 vCPUs (AMD EPYC, Intel Xeon)."]}